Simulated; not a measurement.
{"formula": "Sc7Cu2Se2", "space_group": "Imm2", "property": "Bader charges", "method": {"name": "r²SCAN, with Bader's analysis of the density", "program": "our DFT code", "known_error": "In our tests on over 100 crystals, our DFT code's and VASP's mean charges of an element differed by 0.01 e in the median, and by about 0.3 e at most, in perchlorates, where our DFT code's match a calculation with all the electrons."}, "notes": ["Sites are numbered by element in the order of the structure's list, and are given only where an element's atoms differ by 0.05 e or more.", "A Bader charge is not an oxidation state: in a salt it's usually smaller, and in an alloy it also counts how the atoms share the space.", "Our own script averages the atoms' charges, and gives any maximum of the density on a bond between two like atoms of a non-metal or metalloid to those atoms.", "Electrons between the atoms, as in an electride, count as an atom's unless the density has a maximum there."], "caution": "The crystal's structure or ground state is in some doubt; see the notes after the results.", "values": {"mean_charges_e": {"Sc": 1.26, "Cu": -2.7, "Se": -1.7}, "charges_of_unlike_sites_e": {"Sc1": 1.07, "Sc2": 1.34, "Sc3": 1.24, "Sc4": 1.28, "Se1": -1.66, "Se2": -1.74}, "mean_basin_volumes_Å3": {"Sc": 14.3, "Cu": 31.7, "Se": 29.6}}, "structure": {"cell": {"a": 3.673, "b": 13.829, "c": 8.764}, "sites": [["Sc", "2a", 0, 0, 0], ["Sc", "4d", 0, 0.1216, 0.4084], ["Sc", "4d", 0, 0.3157, 0.6187], ["Sc", "4d", 0, 0.3626, 0.2539], ["Cu", "4d", 0, 0.2361, 0.9231], ["Se", "2a", 0, 0, 0.6602], ["Se", "2b", 0, 0.5, 0.7543]], "relaxed_in": "r²SCAN", "starting_structure": "a guess, made by putting other elements into another crystal's structure, and relaxing or resizing it with learned potentials"}, "ground_state": {"method": "r²SCAN", "program": "our DFT code", "energy_above_hull_meV_per_atom": 7, "magnetic_order": "ferromagnetic", "kind_of_order_is_decided_in_this_method": false}, "notes_on_the_results": {"notes": ["The remaining notes are on the crystal's structure and ground state.", "The magnetic order is undecided, since the lowest states are too close to rank with confidence. DFT often gives a metal weak moments that the real one lacks, so this one's may not be real."]}, "run_times": {"this_property": ["Our DFT code, r²SCAN single point with Bader charges (11 atoms, 540 k-points, spin-polarised): 94 s on 16 vCPUs (AMD EPYC)."]}}